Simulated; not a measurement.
{"formula": "YPt3Zn2", "space_group": "P6_3/mmc", "property": "plasma frequency and Fermi velocity", "method": {"name": "r²SCAN", "program": "The DFT code and BoltzTraP2 26.3.1", "known_error": "In our tests on 28 metals, its plasma frequencies missed the measured ones by 13% in the median and were mostly too high, most of all in the magnets Fe and FeSn, at 1.7 and 2.6 times the measured."}, "notes": ["BoltzTraP2 interpolated the bands from 1352 irreducible k-points. The sums over the Fermi surface are at 300 K, without spin–orbit coupling. The plasma frequency is Drude's, unscreened. All electrons are taken to have one mean free path λ, which isn't calculated. Correlations that make electrons heavier are left out."], "values": {"plasma_frequency_eV": 5.07, "rms_fermi_velocity_1e5_m_per_s": 6.49, "resistivity_times_mean_free_path_1e-16_ohm_m2": 13.5, "lowest_plasma_frequency_eV": 4.08, "highest_plasma_frequency_eV": 5.5, "resistivity_times_mean_free_path_along_best_axis_1e-16_ohm_m2": 11.5, "resistivity_times_mean_free_path_along_worst_axis_1e-16_ohm_m2": 21.0}, "structure": {"cell": {"a": 4.358, "c": 12.324}, "sites": [["Y", "2b", 0, 0, 0.25], ["Pt", "2a", 0, 0, 0], ["Pt", "4f", "1/3", "2/3", 0.1295], ["Zn", "4f", "1/3", "2/3", 0.5805]], "relaxed_in": "r²SCAN", "starting_structure": "a guess, made by putting other elements into another crystal's structure, and relaxing or resizing it with learned potentials"}, "ground_state": {"method": "r²SCAN", "program": "dft", "energy_above_hull_meV_per_atom": 15, "magnetic_order": "none"}, "notes_on_the_results": {"notes": ["The plasma frequency is 5.50 eV in the ab plane and 4.08 along c, with a root mean square of 5.07. On their own k-mesh, these sums have 0.39 states per eV and atom at the Fermi level.", "The resistivity times λ is 11.5 × 10⁻¹⁶ Ω m² in the ab plane and 21.0 along c, with a harmonic mean of 13.5."]}, "run_times": {"this_property": ["r²SCAN single point with band energies (12 atoms, 324 k-points, bands at 48 k-points): 27 s on 4 vCPUs (AMD EPYC).", "r²SCAN single point with band energies, 9 runs (12 atoms, 324 k-points): from 9 s (bands at 108 k-points) to 55 s (bands at 676 k-points) on 16 vCPUs, summing to 3.5 min.", "BoltzTraP2, band interpolation and Boltzmann transport, 5 runs (12 atoms, 6 bands): from 8 s (48 irreducible k-points) to 18 s (1,352 irreducible k-points) on 4 vCPUs (AMD EPYC), summing to 54 s.", "Together these used 62 vCPU-minutes."]}}